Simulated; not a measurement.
{"material": "P6₃/mmc Ti₂AlC(0001) on F-43m BP(110)", "family": "metals on semiconductors and insulators", "design": {"substrate": "BP", "film": "Ti2AlC", "fit": 1}, "method": "One abrupt interface between two stoichiometric slabs in vacuum, at 0 K, with the film strained to the substrate. Indices are on the axes of each space group's standard setting. Each crystal was relaxed beforehand in r²SCAN+rVV10 in VASP. The learned potential PET-MAD ranked its faces and endings, and with D3 chose the arrangement, and but for magnetic metals and some other magnets set the film's thinning and inner displacements and each slab's far face, which DFT holds as they are. r²SCAN+rVV10 in our DFT code (PAW, 480 eV, dipole correction) relaxed up to 6 Å on each side of the interface, and the same atoms of each slab alone, for up to three pairs of endings. The values are those of the pair with the highest work of separation less the cost of its two cuts, which is the potential's less what the bare slabs gain in DFT. Band edges are those of the unstrained bulk crystals in HSE06, plus any spin–orbit shift from r²SCAN in VASP, lined up by the atoms' potentials in each slab's middle, and followed to the interface along any field there.", "check_against_measurements": {"summary": "The barriers were compared with published measurements on 249 pairs, whatever face was measured and with a pair's two barriers related by its measured gap, and were 0.45 eV off for electrons and 0.53 for holes (root mean square), with the largest misses on wide gaps. Their differences between two substrates under one metal beat predicting none, though for electrons only narrowly without the gaps of over 5 eV, but those between two metals on one substrate didn't: they were 0.44 eV off against 0.38, though 70% of those measured at 0.2 eV or more had the right sign. The works were compared with those of 62 pairs, mostly from liquid drops on ceramics or glass and then raised by 28% (the median by which the solid metals' calculated surface energies exceed their liquids' measured surface tensions), and were 0.76 J/m² too high on average, most of all on nitrides, SiC and diamond, and their differences were worse than predicting none (1.04 against 0.54 J/m²). The dipole is unchecked. Where two metals' barriers were calculated to differ by 0.65 eV or more, the measured difference was typically a third of that, so a ranking of metals is the calculation's, and may not hold in real contacts. The 25 electron barriers that were calculated at 0.6 eV or less, with 1.5 eV or more for holes, were 0.5 eV too low on average. About a fifth of the library was added after this comparison: most of its magnets, ordered alloys and semimetals, every crystal of over 24 atoms, and those with Pr, Nd or a noble gas. Eleven electron barriers with those metals, seven of them Cr's, were then 0.77 eV off, or 0.43 without Cr on BN, which was 2.2 eV too low. Three more were stopped unfinished.", "properties": {"electron barrier": {"bar": "missed, with an error in a change of substrate of 0.63 eV, against a bar of 0.40 and 1.31 for predicting no change", "least_change_taken_as_resolved": "0.65 eV"}, "hole barrier": {"bar": "missed, with an error in a change of substrate of 0.80 eV, against a bar of 0.40 and 1.71 for predicting no change", "least_change_taken_as_resolved": "0.8 eV"}}, "failed": {"a barrier's change between two metals on one substrate": "an error of 0.44 eV, against a bar of 0.40 and 0.38 for predicting no change", "work of separation": "an error in a change of 1.04 J/m², against a bar of 0.45 and 0.54 for predicting no change"}}, "known_limit": "Against measurements of liquid metals on crystals with a gap, this method's works of separation did worse than predicting no change. They are those of ideal, clean faces, and can be many times the measured ones, above all on diamond, SiC and nitrides. Our DFT code often warns that a k-mesh, which is shifted off Γ, lacks the crystal's symmetry. For 107 bulk crystals with that warning, the HSE06 gaps were within 0.1 eV of VASP's. Its effect on the slabs is untested.", "warnings": ["Nothing tests how far the two crystals would react in time, or whether this interface could be grown. Other faces, endings or oxygen contents can give very different values."], "caution": "Some of these results are doubtful; see the notes after them.", "substrate": {"formula": "BP", "space_group": "F-43m", "lattice_lengths_A": [4.527, 4.527, 4.527], "face": "(110)", "cells_in_the_ending": 1, "outer_planes_before_relaxing": "BP, BP at 1.6 Å", "on_the_relaxed_bare_face": "each element's outermost atom lies at a depth of 0.0 Å for P and 0.5 Å for B", "hse06_gap_eV": 1.95, "r2scan_rvv10_gap_without_spin_orbit_coupling_eV": 1.38, "spin_orbit_coupling_included": false, "bare_ionisation_energy_eV": 6.09, "bare_electron_affinity_eV": 4.14}, "film": {"formula": "Ti2AlC", "space_group": "P6_3/mmc", "lattice_lengths_A": [3.052, 3.052, 13.682], "face": "(0001)", "cells_in_the_ending": 1, "outer_planes_before_relaxing": "Ti, C at 1.1 Å, Ti at 2.3 Å", "on_the_relaxed_bare_face": "each element's outermost atom lies at a depth of 0.0 Å for Ti, 1.1 Å for C and 4.6 Å for Al", "note": "The lattice lengths are the unstrained crystal's, and the bare levels the strained film's.", "bare_work_function_eV": 4.8}, "fit": "11 cells of Ti₂AlC(0001) on 6 of BP(110), with [5-4-10] along [1-1-1], in 86.9 Å² and 256 atoms; the film is strained by +2.2% and −4.1% in the plane and +0.7% along its normal", "values": {"electron_barrier_eV": 1.2, "hole_barrier_eV": 0.75, "work_of_separation_J_per_m2": 4.14, "shortest_distance_across_A": 2.2, "interface_dipole_eV": -0.54}, "standard_errors": {}, "definitions": {"electron_barrier_eV": "The substrate's conduction edge less the Fermi level.", "hole_barrier_eV": "The Fermi level less the substrate's valence edge.", "work_of_separation_J_per_m2": "The energy to part the interface into two relaxed slabs, with the film still strained.", "shortest_distance_across_A": "The shortest distance between an atom of the substrate and one of the film.", "interface_dipole_eV": "How far joining raises the film's levels against the substrate's, from where a common vacuum level puts them."}, "search": ["the learned potential PET-MAD, with D3's dispersion, relaxed 32 placings of 2 pairs of endings, and has a work of separation of 4.37 J/m² for this one", "BP ends, before relaxing and in one cell of its face, in BP, BP at 1.6 Å", "Ti₂AlC ends, before relaxing and in one cell of its face, in Ti, C at 1.1 Å, Ti at 2.3 Å"], "other_endings": [], "bonding": "shortest distance across 2.20 Å (Ti–B, the film's atom first); contacts within 1.17 times their covalent radii and 0.7 Å of both atoms' shortest: Ti–B 13.8 per nm² at 2.20–2.85 Å, Ti–P 15.0 per nm² at 2.32–2.95 Å", "structure": {"cell_A": [[6.402, 4.527, 0.0], [-6.402, 9.054, 0.0], [0.0, 0.0, 48.0]], "symbols": "B P B P B P B P B P B P B P B P B P B P B P B P B P B P B P B P B P B P B P B P B P B P B P B P B P B P B P B P B P B P B P B P B P B P B P B P B P B P B P B P B P B P B P B P B P B P B P B P B P B P B P B P B P B P B P B P B P B P B P B P B P B P B P B P B P B P B P B P B P B P B P B P B P B P B P B P B P B P B P B P B P B P B P B P Al Ti C Ti Al Ti C Ti Al Ti C Ti Al Ti C Ti Al Ti C Ti Al Ti C Ti Al Ti C Ti Al Ti C Ti Al Ti C Ti Al Ti C Ti Al Ti C Ti Al Ti C Ti Al Ti C Ti Al Ti C Ti Al Ti C Ti Al Ti C Ti Al Ti C Ti Al Ti C Ti Al Ti C Ti Al Ti C Ti Al Ti C Ti Al Ti C Ti", "substrate_atoms": 168, "positions_from_the_learned_potential_A": [[-1.6, 6.56, 7.28], [-3.2, 5.61, 6.8], [-3.2, 4.53, 8.52], [-1.6, 7.95, 8.55], [-1.6, 6.79, 10.16], [-3.2, 5.66, 10.14], [-3.2, 4.53, 11.75], [-1.6, 7.92, 11.75], [-1.6, 6.79, 13.35], [-3.2, 5.66, 13.35], [-3.2, 4.53, 14.95], [-1.6, 7.92, 14.95], [-1.6, 6.79, 16.55], [-3.2, 5.66, 16.55], [-3.2, 4.53, 18.15], [-1.6, 7.92, 18.15], [-1.6, 6.79, 19.75], [-3.2, 5.66, 19.75], [-3.2, 4.53, 21.35], [-1.6, 7.92, 21.35], [-1.59, 6.78, 22.94], [-3.2, 5.66, 22.94], [-3.19, 4.54, 24.53], [-1.57, 7.92, 24.53], [-1.56, 6.81, 26.12], [-3.19, 5.75, 26.07], [-3.17, 4.72, 27.62], [-1.56, 7.95, 27.74], [-1.6, 11.08, 7.28], [-3.2, 10.14, 6.8], [-3.2, 9.06, 8.52], [4.8, 3.43, 8.55], [-1.6, 11.32, 10.16], [-3.2, 10.18, 10.14], [-3.2, 9.05, 11.75], [-1.6, 12.45, 11.75], [-1.6, 11.32, 13.35], [-3.2, 10.19, 13.35], [-3.2, 9.05, 14.95], [4.8, 3.4, 14.95], [-1.6, 11.32, 16.55], [-3.2, 10.19, 16.55], [-3.2, 9.05, 18.15], [4.8, 3.4, 18.15], [-1.6, 11.32, 19.75], [-3.2, 10.19, 19.75], [-3.2, 9.05, 21.35], [4.8, 3.4, 21.35], [-1.61, 11.31, 22.94], [-3.2, 10.18, 22.95], [-3.2, 9.02, 24.53], [4.77, 3.39, 24.53], [-1.63, 11.26, 26.08], [-3.21, 10.11, 26.16], [-3.24, 9.07, 27.83], [-1.65, 12.3, 27.71], [1.6, 2.03, 7.28], [0.0, 1.09, 6.8], [0.0, 0.0, 8.52], [1.6, 3.43, 8.55], [1.6, 2.26, 10.16], [0.0, 1.13, 10.14], [0.0, 0.0, 11.75], [1.6, 3.4, 11.75], [1.6, 2.26, 13.35], [-0.0, 1.13, 13.35], [0.0, 0.0, 14.95], [1.6, 3.4, 14.95], [1.6, 2.26, 16.55], [-0.0, 1.13, 16.55], [0.0, 0.0, 18.15], [1.6, 3.4, 18.15], [1.6, 2.26, 19.75], [-0.0, 1.13, 19.75], [0.0, 0.0, 21.35], [1.6, 3.4, 21.35], [1.6, 2.26, 22.94], [-0.01, 1.14, 22.96], [6.37, 4.52, 24.55], [1.59, 3.37, 24.54], [1.58, 2.14, 26.06], [-0.05, 1.08, 26.21], [-0.08, 13.49, 27.84], [1.6, 3.26, 27.58], [1.6, 6.56, 7.28], [0.0, 5.61, 6.8], [0.0, 4.53, 8.52], [1.6, 7.95, 8.55], [1.6, 6.79, 10.16], [0.0, 5.66, 10.14], [-0.0, 4.53, 11.75], [1.6, 7.92, 11.75], [1.6, 6.79, 13.35], [-0.0, 5.66, 13.35], [-0.0, 4.53, 14.95], [1.6, 7.92, 14.95], [1.6, 6.79, 16.55], [-0.0, 5.66, 16.55], [-0.0, 4.53, 18.15], [1.6, 7.92, 18.15], [1.6, 6.79, 19.75], [-0.0, 5.66, 19.75], [-0.0, 4.53, 21.35], [1.6, 7.92, 21.35], [1.6, 6.79, 22.96], [0.01, 5.65, 22.96], [0.01, 4.53, 24.58], [1.62, 7.93, 24.57], [1.63, 6.83, 26.2], [0.04, 5.68, 26.21], [0.11, 4.48, 27.77], [1.64, 8.06, 27.81], [1.6, 11.08, 7.28], [0.0, 10.14, 6.8], [0.0, 9.06, 8.52], [-4.8, 7.95, 8.55], [1.6, 11.32, 10.16], [0.0, 10.18, 10.14], [-0.0, 9.05, 11.75], [-4.8, 7.92, 11.75], [1.6, 11.32, 13.35], [0.0, 10.19, 13.35], [-0.0, 9.05, 14.95], [-4.8, 7.92, 14.95], [-4.8, 6.79, 16.55], [0.0, 10.19, 16.55], [-0.0, 9.05, 18.15], [-4.8, 7.92, 18.15], [1.6, 11.32, 19.75], [0.0, 10.19, 19.75], [-0.0, 9.05, 21.35], [-4.8, 7.92, 21.35], [1.6, 11.32, 22.94], [0.0, 10.19, 22.94], [0.02, 9.06, 24.53], [-4.82, 7.94, 24.51], [-4.81, 6.82, 26.07], [0.01, 10.21, 26.12], [-0.03, 9.22, 27.74], [-4.79, 7.87, 27.75], [4.8, 6.56, 7.28], [3.2, 5.61, 6.8], [3.2, 4.53, 8.52], [-1.6, 3.43, 8.55], [4.8, 6.79, 10.16], [3.2, 5.66, 10.14], [3.2, 4.53, 11.75], [-1.6, 3.4, 11.75], [-1.6, 2.26, 13.35], [3.2, 5.66, 13.35], [3.2, 4.53, 14.95], [-1.6, 3.4, 14.95], [-1.6, 2.26, 16.55], [3.2, 5.66, 16.55], [3.2, 4.53, 18.15], [-1.6, 3.4, 18.15], [-1.6, 2.26, 19.75], [3.2, 5.66, 19.75], [3.2, 4.53, 21.35], [-1.6, 3.4, 21.35], [-1.6, 2.27, 22.96], [3.2, 5.66, 22.97], [3.18, 4.53, 24.59], [-1.6, 3.4, 24.57], [4.78, 6.78, 26.17], [3.19, 5.65, 26.25], [3.16, 4.45, 27.82], [-1.64, 3.54, 27.74], [-0.02, 12.92, 41.2], [4.66, 4.28, 38.95], [-1.15, 11.69, 37.78], [0.02, 12.93, 36.63], [4.7, 4.29, 34.37], [0.04, 12.92, 32.11], [-1.15, 11.7, 30.95], [4.67, 4.33, 29.84], [0.56, 2.22, 41.2], [-1.16, 2.64, 38.95], [-0.57, 0.99, 37.78], [0.6, 2.23, 36.63], [-1.12, 2.65, 34.37], [0.64, 2.24, 32.12], [-0.52, 0.98, 31.0], [-1.11, 2.6, 29.89], [3.47, 3.04, 41.2], [1.75, 3.46, 38.95], [2.34, 1.81, 37.78], [3.51, 3.05, 36.63], [1.79, 3.47, 34.37], [3.53, 3.05, 32.11], [2.37, 1.84, 30.91], [1.75, 3.57, 29.86], [-1.77, 4.28, 41.2], [2.92, 9.22, 38.95], [3.51, 7.58, 37.78], [-1.72, 4.29, 36.63], [2.95, 9.23, 34.37], [-1.74, 4.29, 32.12], [3.52, 7.53, 30.96], [2.92, 9.12, 29.82], [1.14, 5.1, 41.2], [-0.57, 5.52, 38.95], [0.02, 3.87, 37.78], [1.19, 5.11, 36.63], [-0.54, 5.53, 34.37], [1.17, 5.14, 32.13], [-0.01, 3.9, 30.98], [-0.64, 5.52, 29.77], [4.05, 5.92, 41.2], [2.34, 6.34, 38.95], [2.93, 4.7, 37.78], [4.1, 5.94, 36.63], [2.37, 6.35, 34.37], [4.11, 5.93, 32.14], [2.94, 4.72, 31.04], [2.33, 6.29, 29.76], [-4.09, 6.33, 41.2], [0.59, 11.28, 38.95], [1.18, 9.63, 37.78], [-4.05, 6.35, 36.63], [0.62, 11.29, 34.37], [-4.07, 6.35, 32.08], [1.17, 9.63, 30.91], [0.53, 11.27, 29.74], [-1.18, 7.16, 41.2], [-2.9, 7.57, 38.95], [-2.31, 5.93, 37.78], [-1.14, 7.17, 36.63], [-2.87, 7.59, 34.37], [-1.16, 7.17, 32.08], [-2.35, 5.93, 30.92], [-2.98, 7.57, 29.74], [1.73, 7.98, 41.2], [0.01, 8.4, 38.95], [0.6, 6.75, 37.78], [1.77, 7.99, 36.63], [0.04, 8.41, 34.37], [1.76, 7.98, 32.1], [0.59, 6.72, 30.92], [0.01, 8.37, 29.79], [-3.51, 9.21, 41.2], [-5.23, 9.63, 38.95], [-4.64, 7.99, 37.78], [-3.47, 9.23, 36.63], [-5.2, 9.64, 34.37], [-3.47, 9.24, 32.08], [-4.68, 8.0, 30.93], [-5.19, 9.65, 29.73], [-0.6, 10.04, 41.2], [-2.32, 10.45, 38.95], [-1.73, 8.81, 37.78], [-0.56, 10.05, 36.63], [-2.29, 10.47, 34.37], [-0.57, 10.04, 32.08], [-1.76, 8.82, 30.9], [-2.31, 10.47, 29.72]], "relaxed_positions_A": [[-1.6, 6.56, 7.28], [-3.2, 5.61, 6.8], [-3.2, 4.53, 8.52], [-1.6, 7.95, 8.55], [-1.6, 6.79, 10.16], [-3.2, 5.66, 10.14], [-3.2, 4.53, 11.75], [-1.6, 7.92, 11.75], [-1.6, 6.79, 13.35], [-3.2, 5.66, 13.35], [-3.2, 4.53, 14.95], [-1.6, 7.92, 14.95], [-1.6, 6.79, 16.55], [-3.2, 5.66, 16.55], [-3.2, 4.53, 18.15], [-1.6, 7.92, 18.15], [-1.6, 6.79, 19.75], [-3.2, 5.66, 19.75], [-3.2, 4.53, 21.35], [-1.6, 7.92, 21.35], [-1.59, 6.79, 22.95], [-3.2, 5.67, 22.94], [-3.19, 4.56, 24.54], [-1.58, 7.93, 24.54], [-1.56, 6.83, 26.14], [-3.19, 5.75, 26.09], [-3.19, 4.75, 27.66], [-1.54, 7.96, 27.75], [-1.6, 11.08, 7.28], [-3.2, 10.14, 6.8], [-3.2, 9.06, 8.52], [4.8, 3.43, 8.55], [-1.6, 11.32, 10.16], [-3.2, 10.18, 10.14], [-3.2, 9.05, 11.75], [-1.6, 12.45, 11.75], [-1.6, 11.32, 13.35], [-3.2, 10.19, 13.35], [-3.2, 9.05, 14.95], [4.8, 3.4, 14.95], [-1.6, 11.32, 16.55], [-3.2, 10.19, 16.55], [-3.2, 9.05, 18.15], [4.8, 3.4, 18.15], [-1.6, 11.32, 19.75], [-3.2, 10.19, 19.75], [-3.2, 9.05, 21.35], [4.8, 3.4, 21.35], [-1.61, 11.32, 22.95], [-3.2, 10.18, 22.96], [-3.2, 9.03, 24.55], [4.77, 3.39, 24.54], [-1.64, 11.26, 26.09], [-3.22, 10.11, 26.18], [-3.25, 9.05, 27.86], [-1.66, 12.31, 27.71], [1.6, 2.03, 7.28], [0.0, 1.09, 6.8], [0.0, 0.0, 8.52], [1.6, 3.43, 8.55], [1.6, 2.26, 10.16], [0.0, 1.13, 10.14], [0.0, 0.0, 11.75], [1.6, 3.4, 11.75], [1.6, 2.26, 13.35], [0.0, 1.13, 13.35], [0.0, 0.0, 14.95], [1.6, 3.4, 14.95], [1.6, 2.26, 16.55], [0.0, 1.13, 16.55], [0.0, 0.0, 18.15], [1.6, 3.4, 18.15], [1.6, 2.26, 19.75], [0.0, 1.13, 19.75], [0.0, 0.0, 21.35], [1.6, 3.4, 21.35], [1.6, 2.26, 22.94], [-0.01, 1.14, 22.96], [6.36, 4.53, 24.57], [1.59, 3.37, 24.54], [1.58, 2.15, 26.08], [-0.05, 1.08, 26.22], [-0.09, 13.51, 27.84], [1.56, 3.28, 27.59], [1.6, 6.56, 7.28], [0.0, 5.61, 6.8], [0.0, 4.53, 8.52], [1.6, 7.95, 8.55], [1.6, 6.79, 10.16], [0.0, 5.66, 10.14], [0.0, 4.53, 11.75], [1.6, 7.92, 11.75], [1.6, 6.79, 13.35], [0.0, 5.66, 13.35], [0.0, 4.53, 14.95], [1.6, 7.92, 14.95], [1.6, 6.79, 16.55], [0.0, 5.66, 16.55], [0.0, 4.53, 18.15], [1.6, 7.92, 18.15], [1.6, 6.79, 19.75], [0.0, 5.66, 19.75], [0.0, 4.53, 21.35], [1.6, 7.92, 21.35], [1.6, 6.8, 22.97], [0.01, 5.66, 22.96], [0.01, 4.54, 24.59], [1.62, 7.94, 24.57], [1.62, 6.84, 26.21], [0.04, 5.7, 26.21], [0.11, 4.54, 27.76], [1.63, 8.06, 27.81], [1.6, 11.08, 7.28], [0.0, 10.14, 6.8], [0.0, 9.06, 8.52], [-4.8, 7.95, 8.55], [1.6, 11.32, 10.16], [0.0, 10.18, 10.14], [0.0, 9.05, 11.75], [-4.8, 7.92, 11.75], [1.6, 11.32, 13.35], [0.0, 10.19, 13.35], [0.0, 9.05, 14.95], [-4.8, 7.92, 14.95], [-4.8, 6.79, 16.55], [0.0, 10.19, 16.55], [0.0, 9.05, 18.15], [-4.8, 7.92, 18.15], [1.6, 11.32, 19.75], [0.0, 10.19, 19.75], [0.0, 9.05, 21.35], [-4.8, 7.92, 21.35], [1.6, 11.32, 22.94], [0.0, 10.19, 22.95], [0.01, 9.06, 24.55], [-4.82, 7.95, 24.52], [-4.81, 6.83, 26.08], [0.0, 10.22, 26.14], [-0.03, 9.25, 27.78], [-4.81, 7.85, 27.76], [4.8, 6.56, 7.28], [3.2, 5.61, 6.8], [3.2, 4.53, 8.52], [-1.6, 3.43, 8.55], [4.8, 6.79, 10.16], [3.2, 5.66, 10.14], [3.2, 4.53, 11.75], [-1.6, 3.4, 11.75], [-1.6, 2.26, 13.35], [3.2, 5.66, 13.35], [3.2, 4.53, 14.95], [-1.6, 3.4, 14.95], [-1.6, 2.26, 16.55], [3.2, 5.66, 16.55], [3.2, 4.53, 18.15], [-1.6, 3.4, 18.15], [-1.6, 2.26, 19.75], [3.2, 5.66, 19.75], [3.2, 4.53, 21.35], [-1.6, 3.4, 21.35], [-1.6, 2.27, 22.97], [3.2, 5.66, 22.98], [3.18, 4.54, 24.6], [-1.6, 3.4, 24.58], [4.78, 6.8, 26.2], [3.18, 5.66, 26.27], [3.16, 4.47, 27.86], [-1.64, 3.58, 27.76], [0.03, 12.89, 41.21], [4.71, 4.25, 38.97], [-1.1, 11.66, 37.8], [0.07, 12.9, 36.65], [4.74, 4.26, 34.39], [0.06, 12.87, 32.12], [-1.13, 11.65, 30.97], [4.68, 4.28, 29.86], [0.61, 2.19, 41.21], [-1.11, 2.6, 38.97], [-0.52, 0.96, 37.8], [0.65, 2.2, 36.65], [-1.08, 2.62, 34.39], [0.65, 2.19, 32.13], [-0.51, 0.93, 31.02], [-1.1, 2.53, 29.88], [3.52, 3.01, 41.21], [1.8, 3.43, 38.97], [2.39, 1.78, 37.8], [3.56, 3.02, 36.65], [1.83, 3.44, 34.39], [3.54, 2.99, 32.13], [2.39, 1.79, 30.91], [1.78, 3.51, 29.88], [-1.72, 4.24, 41.21], [2.96, 9.19, 38.97], [3.56, 7.55, 37.8], [-1.68, 4.26, 36.65], [3.0, 9.2, 34.39], [-1.73, 4.24, 32.13], [3.54, 7.48, 30.96], [2.94, 9.09, 29.83], [1.19, 5.07, 41.21], [-0.53, 5.49, 38.97], [0.06, 3.84, 37.8], [1.23, 5.08, 36.65], [-0.49, 5.5, 34.39], [1.18, 5.08, 32.15], [0.01, 3.84, 30.98], [-0.62, 5.46, 29.79], [4.1, 5.89, 41.21], [2.38, 6.31, 38.97], [2.97, 4.67, 37.8], [4.14, 5.91, 36.65], [2.42, 6.32, 34.39], [4.12, 5.89, 32.16], [2.95, 4.67, 31.06], [2.35, 6.24, 29.78], [-4.05, 6.3, 41.21], [0.64, 11.25, 38.97], [1.23, 9.6, 37.8], [-4.0, 6.32, 36.65], [0.67, 11.26, 34.39], [-4.05, 6.29, 32.09], [1.18, 9.58, 30.94], [0.56, 11.2, 29.78], [-1.14, 7.13, 41.21], [-2.86, 7.54, 38.97], [-2.26, 5.9, 37.8], [-1.09, 7.14, 36.65], [-2.82, 7.56, 34.39], [-1.15, 7.12, 32.1], [-2.34, 5.88, 30.93], [-2.96, 7.54, 29.76], [1.77, 7.95, 41.21], [0.05, 8.37, 38.97], [0.65, 6.72, 37.8], [1.82, 7.96, 36.65], [0.09, 8.38, 34.39], [1.77, 7.93, 32.11], [0.6, 6.67, 30.93], [0.02, 8.32, 29.82], [-3.46, 9.18, 41.21], [-5.18, 9.6, 38.97], [-4.59, 7.96, 37.8], [-3.42, 9.2, 36.65], [-5.15, 9.61, 34.39], [-3.46, 9.18, 32.09], [-4.66, 7.95, 30.94], [-5.18, 9.6, 29.76], [-0.55, 10.01, 41.21], [-2.27, 10.42, 38.97], [-1.68, 8.78, 37.8], [-0.51, 10.02, 36.65], [-2.24, 10.44, 34.39], [-0.56, 9.98, 32.1], [-1.75, 8.77, 30.91], [-2.28, 10.42, 29.75]], "largest_force_eV_per_A": 0.027}, "notes_on_the_results": {"warnings": ["Alone, the slab of BP has states deep in its gap, as a face that isn't fully reconstructed does. Its bare levels, the dipole and the work may therefore be far from a real surface's, and so may the line-up where the crystals hardly bond."]}, "run_times": ["structure search with the learned potential PET-MAD and D3 (256 atoms): 817 s on 16 vCPUs (AMD EPYC).", "r²SCAN+rVV10 potentials and edges of a bulk crystal in our DFT code (2 atoms): 6 s on 16 vCPUs (Intel Xeon).", "HSE06 band edges of a bulk crystal in our DFT code (2 atoms): 7 s on 16 vCPUs (Intel Xeon).", "r²SCAN+rVV10 relaxation of a slab in our DFT code, 3 runs (88 to 256 atoms): 106 to 504 s each on 16 vCPUs (Intel Xeon).", "r²SCAN+rVV10 single point of a slab in our DFT code (256 atoms): 261 s on 60 vCPUs (Intel Xeon).", "r²SCAN+rVV10 single point of a slab in our DFT code, 2 runs (88 to 168 atoms): 242 to 418 s each on 16 vCPUs (Intel Xeon)."]}